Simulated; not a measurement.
{"material": "amorphous Si₇₅Al₁₀La₈Mg₇ oxide", "family": "silicate, aluminate and oxynitride glasses", "design": {"Al": 10, "Mg": 7, "Sr": 0, "La": 8, "Y": 0, "Sc": 0, "Ta": 0, "Ti": 0, "nitrogen": 0}, "nominal_atomic_percent": {"Si": 26.41, "Al": 3.52, "La": 2.82, "Mg": 2.46, "O": 64.79}, "method": "One small cell of this glass, which a learned potential quenched from the melt. r²SCAN in the DFT code relaxed the atoms without spin, in a cell whose volume the potential had set, and HSE06 was run on the result. A gap lies between a cell's highest filled and lowest empty levels at Γ, so tail and defect states count. The formation energy is from the elements' crystals and O₂ and N₂ molecules, with no correction. The quench is many orders of magnitude faster than any real melt's, and the glass has no hydrogen or pores, so a deposited film may be denser or lighter. This composition may crystallise or unmix when it is really melted.", "check_against_measurements": "None of these values has been checked against measurements.", "atoms_in_the_cell": {"Al": 2, "La": 2, "Mg": 2, "O": 52, "Si": 22}, "shows_crystalline_order": false, "formation_energy_ev_per_atom": -2.994, "r2scan_gap_ev": 4.688, "hse06_gap_ev": 5.885, "relaxation": {"converged": true, "steps": 10, "energy_change_ev": -0.128, "largest_force_left_ev_per_angstrom": 0.026}, "structure_from_the_learned_potential": {"cubic_cell_side_angstrom": 10.591, "positions_angstrom": {"Al": [[1.121, 7.062, 6.528], [8.077, 8.009, 2.275]], "La": [[8.912, 1.205, 5.039], [2.253, 1.024, 4.124]], "Mg": [[6.876, 9.368, 4.524], [1.228, 7.225, 9.775]], "O": [[10.088, 4.371, 1.175], [2.541, 2.366, 7.324], [4.626, 0.114, 10.13], [1.022, 5.468, 5.846], [0.346, 10.351, 3.894], [8.146, 2.849, 9.082], [9.758, 6.357, 10.126], [1.21, 2.465, 1.877], [0.921, 0.288, 7.799], [0.883, 7.94, 2.863], [5.42, 6.559, 7.648], [3.705, 4.707, 7.273], [3.607, 7.993, 3.009], [9.327, 2.402, 2.8], [4.905, 7.336, 0.877], [3.996, 0.341, 5.319], [6.404, 8.099, 2.976], [8.971, 8.633, 3.684], [0.868, 1.018, 10.222], [5.632, 3.303, 9.917], [8.613, 6.403, 2.0], [0.438, 4.064, 3.713], [5.314, 0.682, 7.753], [2.353, 6.685, 1.067], [2.734, 3.611, 4.994], [6.786, 8.287, 6.092], [7.605, 0.563, 3.094], [9.642, 9.852, 9.347], [9.088, 0.6, 0.871], [1.541, 9.064, 9.762], [0.003, 2.797, 8.054], [5.855, 8.84, 8.595], [8.065, 8.814, 0.742], [7.192, 0.162, 9.684], [2.923, 2.721, 10.44], [4.195, 4.742, 0.932], [3.41, 6.265, 9.415], [4.9, 2.619, 6.113], [2.372, 5.783, 3.54], [7.953, 7.276, 8.276], [7.677, 4.86, 0.072], [7.393, 2.493, 1.067], [4.985, 9.915, 1.986], [9.109, 4.974, 7.932], [6.649, 0.521, 5.514], [2.761, 0.541, 1.429], [0.633, 1.745, 5.671], [0.441, 8.207, 5.43], [8.516, 2.858, 6.432], [2.784, 7.194, 7.091], [4.777, 2.03, 1.453], [0.142, 7.057, 8.006]], "Si": [[4.374, 0.478, 1.072], [9.305, 6.448, 8.509], [1.62, 4.774, 4.566], [3.854, 6.236, 7.789], [1.008, 1.811, 7.243], [5.766, 10.382, 8.999], [4.394, 3.22, 0.373], [9.07, 3.367, 7.832], [6.537, 7.765, 7.558], [5.239, 0.99, 6.15], [8.993, 5.52, 0.748], [10.541, 3.392, 2.352], [3.504, 3.351, 6.461], [2.255, 7.137, 2.674], [7.226, 3.341, 10.295], [8.245, 1.445, 1.939], [10.585, 8.77, 4.003], [1.902, 1.695, 0.608], [4.994, 8.303, 2.198], [8.471, 10.073, 10.444], [3.816, 6.223, 0.401], [0.639, 10.269, 9.294]]}}, "structure_relaxed_by_dft": {"cubic_cell_side_angstrom": 10.591, "positions_angstrom": {"Al": [[1.13, 7.025, 6.531], [8.025, 8.058, 2.289]], "La": [[8.842, 1.235, 4.969], [2.21, 0.939, 4.129]], "Mg": [[6.841, 9.171, 4.691], [1.237, 7.255, 9.763]], "O": [[10.096, 4.462, 1.191], [2.531, 2.297, 7.283], [4.648, 0.13, 10.114], [1.007, 5.414, 5.884], [0.301, 10.306, 3.875], [8.15, 2.873, 9.039], [9.827, 6.422, 10.144], [1.235, 2.541, 1.767], [0.889, 0.256, 7.759], [0.801, 7.914, 2.834], [5.418, 6.443, 7.822], [3.699, 4.625, 7.35], [3.527, 8.085, 3.002], [9.393, 2.449, 2.759], [4.852, 7.343, 0.912], [3.979, 0.265, 5.28], [6.341, 8.112, 3.007], [8.898, 8.641, 3.743], [0.913, 1.045, 10.16], [5.659, 3.384, 9.885], [8.59, 6.461, 1.989], [0.54, 4.059, 3.684], [5.299, 0.538, 7.7], [2.323, 6.659, 1.119], [2.79, 3.621, 5.015], [6.713, 8.138, 6.224], [7.569, 0.735, 3.019], [9.685, 9.822, 9.392], [9.081, 0.703, 0.801], [1.599, 9.084, 9.738], [10.586, 2.769, 8.017], [5.824, 8.749, 8.72], [8.057, 8.896, 0.782], [7.214, 0.145, 9.616], [2.991, 2.731, 10.384], [4.21, 4.744, 0.954], [3.321, 6.24, 9.467], [4.912, 2.533, 6.126], [2.387, 5.868, 3.651], [7.959, 7.248, 8.372], [7.725, 4.966, 10.568], [7.433, 2.659, 1.044], [4.978, 9.943, 1.975], [9.175, 4.983, 7.925], [6.634, 0.403, 5.482], [2.78, 0.593, 1.386], [0.604, 1.719, 5.633], [0.456, 8.155, 5.406], [8.489, 2.876, 6.403], [2.797, 7.12, 7.11], [4.84, 2.047, 1.414], [0.151, 7.09, 8.007]], "Si": [[4.391, 0.509, 1.047], [9.337, 6.451, 8.528], [1.665, 4.766, 4.612], [3.839, 6.16, 7.846], [0.988, 1.783, 7.201], [5.771, 10.326, 8.994], [4.444, 3.241, 0.352], [9.081, 3.373, 7.787], [6.508, 7.666, 7.701], [5.226, 0.895, 6.115], [9.01, 5.601, 0.739], [10.591, 3.443, 2.319], [3.531, 3.292, 6.482], [2.21, 7.156, 2.71], [7.26, 3.442, 10.238], [8.269, 1.565, 1.882], [10.533, 8.738, 4.008], [1.932, 1.734, 0.541], [4.942, 8.34, 2.215], [8.486, 10.121, 10.436], [3.777, 6.217, 0.44], [0.668, 10.263, 9.272]]}}, "run_times": ["a learned potential's quench at 7 K/ps in LAMMPS, 4 melts to a run, 4 runs (398 to 401 atoms): 4,288 to 4,398 s each on 4 vCPUs (AMD EPYC).", "a learned potential's quench of 6 small cells in LAMMPS (82 atoms): 217 s on 4 vCPUs (AMD EPYC).", "r²SCAN relaxation, 6 runs (77 to 82 atoms): 22 to 125 s each on 16 vCPUs (AMD EPYC, Intel Xeon).", "r²SCAN single point, 6 runs (77 to 82 atoms): 6 to 21 s each on 16 vCPUs (AMD EPYC, Intel Xeon).", "HSE06 single point, 6 runs (77 to 82 atoms): 27 to 77 s each on 16 vCPUs (AMD EPYC, Intel Xeon)."]}